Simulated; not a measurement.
{"formula": "Ba4Ti3O10", "space_group": "I4/mmm", "property": "effective masses", "method": {"name": "r²SCAN without spin–orbit coupling or phonons, as the bare bands' conductivity masses, averaged over each edge's carriers at 300 K", "program": "The DFT code and BoltzTraP2 26.3.1", "known_error": "In our tests against HSE06 with spin–orbit coupling, r²SCAN's mean masses were 8% off for the electrons of 12 semiconductors and 13% off for the holes of nine, which were mostly too light."}, "notes": ["A carrier's mass is the harmonic mean over directions.", "The distance to the next band is the least at one k-point, among the states within 0.1 eV of the edge.", "Values are capped at 50 mₑ. A heavier mass is only rough, and the interpolation's noise can make it far too light.", "Coordinates of k are in the reciprocal axes of the conventional cell.", "The remaining notes are on the crystal's structure and ground state.", "The gap in r²SCAN is typically 20 to 30% too narrow, by our tests."], "values": {"electron_mass_mₑ": 0.73, "electron_masses_by_direction_mₑ": {"in the ab plane": 0.48, "along c": "over 50"}, "electron_density_of_states_mass_mₑ": 1.7, "effective_density_of_conduction_states_at_300_K_per_cm3": 5.7e+19, "conduction_bottom_at": "Γ", "distance_to_the_next_conduction_band_eV": 0.01, "hole_mass_mₑ": 2.6, "hole_masses_by_direction_mₑ": {"in the ab plane": 1.8, "along c": "over 50"}, "hole_density_of_states_mass_mₑ": 3.6, "effective_density_of_valence_states_at_300_K_per_cm3": 1.7e+20, "valence_top_at": "zone-boundary point k = (0.5, 0.5, 0.5)", "distance_to_the_next_valence_band_eV": 0.0}, "structure": {"cell": {"a": 4.002, "c": 29.332}, "sites": [["Ba", "4e", 0, 0, 0.2987], ["Ba", "4e", 0, 0, 0.4325], ["Ti", "2a", 0, 0, 0], ["Ti", "4e", 0, 0, 0.1373], ["O", "4c", 0, 0.5, 0], ["O", "4e", 0, 0, 0.0679], ["O", "4e", 0, 0, 0.2033], ["O", "8g", 0, 0.5, 0.1369]], "relaxed_in": "r²SCAN", "starting_structure": "a guess, made by putting other elements into another crystal's structure, and relaxing or resizing it with learned potentials"}, "ground_state": {"method": "r²SCAN", "program": "dft", "energy_above_hull_meV_per_atom": 7, "magnetic_order": "none"}, "notes_on_the_results": {"notes": ["Electrons, whose edge lies at Γ: 0.48 mₑ in the ab plane and 2000 along c, with a harmonic mean of 0.73. Their density-of-states mass, with all bands and valleys, is 1.73 mₑ. At the edge's own wavevector, the next band lies 0.01 eV higher. Among the states within 0.1 eV of the edge, that vertical distance is no smaller.", "Holes, whose edge lies at the zone-boundary point k = (0.5, 0.5, 0.5): 1.79 mₑ in the ab plane and 59 along c, with a harmonic mean of 2.64. Their density-of-states mass, with all bands and valleys, is 3.56 mₑ. At the edge's own wavevector, the next band lies 0.10 eV lower. Among the states within 0.1 eV of the edge, that vertical distance falls to zero."]}, "run_times": {"this_property": ["r²SCAN single point with band energies, 2 runs (17 atoms, 49 k-points): 7 s (bands at 1 k-point) and 11 s (bands at 30 k-points) on 4 vCPUs (AMD EPYC).", "r²SCAN single point with band energies, 5 runs (17 atoms, 49 k-points): from 7 s (bands at 87 k-points) to 18 s (bands at 320 k-points) on 16 vCPUs (AMD EPYC), summing to 65 s.", "BoltzTraP2, band interpolation and Boltzmann transport (17 atoms, 12 bands, 390 irreducible k-points): 12 s on 4 vCPUs (AMD EPYC).", "Together these used 19 vCPU-minutes."]}}